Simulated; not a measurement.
{"formula": "FrBiCl14", "space_group": "P1", "property": "Bader charges", "method": {"name": "r²SCAN+rVV10, with Bader's analysis of the density", "program": "our DFT code", "known_error": "In our tests on over 100 crystals, our DFT code's and VASP's mean charges of an element differed by 0.01 e in the median, and by about 0.3 e at most, in perchlorates, where our DFT code's match a calculation with all the electrons."}, "notes": ["Sites are numbered by element in the order of the structure's list, and are given only where an element's atoms differ by 0.05 e or more.", "A Bader charge is not an oxidation state: in a salt it's usually smaller, and in an alloy it also counts how the atoms share the space.", "Our own script averages the atoms' charges, and gives any maximum of the density on a bond between two like atoms of a non-metal or metalloid to those atoms.", "The values leave out spin–orbit coupling.", "The remaining notes are on the crystal's structure and ground state.", "Nearly all the compounds of Fr from which the hull is built are copies of like elements' compounds, so a missing competing phase is likelier than usual.", "DFT overbinds the Cl₃⁻ ion. In our test of the free ion, Cl⁻ and Cl₂ bind by 1.07 eV in CCSD(T), but by 1.50 in r²SCAN and 1.29 in HSE06. So a crystal that holds it can seem more stable than it is, by about that difference for each ion. In our tests on three salts of Br₃⁻ and I₃⁻, which are measured from the solid halogens, r²SCAN and HSE06 differed by under 0.1 eV, against 0.6 to 0.7 for those of F₃⁻.", "The gap of a halide in r²SCAN+rVV10 is typically 25 to 35% too narrow, by our tests."], "caution": "The crystal's structure or ground state is in some doubt; see the notes after the results.", "structure": {"cell": {"a": 7.265, "b": 8.389, "c": 9.569, "alpha": 107.05, "beta": 100.92, "gamma": 94.42}, "sites": [["Fr", "1a", 0, 0, 0], ["Bi", "1a", 0.486, 0.3808, 0.8188], ["Cl", "1a", -0.0403, 0.4449, 0.1745], ["Cl", "1a", 0.0772, 0.3501, 0.343], ["Cl", "1a", 0.1172, 0.3005, 0.6768], ["Cl", "1a", 0.1923, 0.7766, 0.2907], ["Cl", "1a", 0.3345, 0.0122, 0.3534], ["Cl", "1a", 0.3568, 0.7128, 0.9727], ["Cl", "1a", 0.4135, 0.3396, 0.0492], ["Cl", "1a", 0.4598, 0.8798, 0.8706], ["Cl", "1a", 0.4932, 0.3895, 0.4647], ["Cl", "1a", 0.5978, 0.0874, 0.7478], ["Cl", "1a", 0.7596, 0.3546, 0.5608], ["Cl", "1a", 0.8208, 0.5707, 0.9604], ["Cl", "1a", 0.9505, 0.7143, 0.6079], ["Cl", "1a", 1.0305, 0.9613, 0.6275]], "relaxed_in": "r²SCAN+rVV10", "starting_structure": "a guess, made by putting other elements into another crystal's structure, with its cell estimated from like compounds, by learned potentials and a fit to DFT's volumes"}, "values": {"mean_charges_e": {"Fr": 0.92, "Bi": 1.72, "Cl": -0.19}, "charges_of_unlike_sites_e": {"Cl1": 0.01, "Cl2": -0.1, "Cl3": -0.52, "Cl4": -0.02, "Cl5": -0.05, "Cl6": -0.15, "Cl7": -0.55, "Cl8": -0.01, "Cl9": -0.07, "Cl10": -0.48, "Cl11": -0.01, "Cl12": -0.55, "Cl13": -0.09, "Cl14": -0.03}, "mean_basin_volumes_Å3": {"Fr": 42.5, "Bi": 22.2, "Cl": 29.6}}, "ground_state": {"method": "r²SCAN+rVV10", "program": "our DFT code", "energy_above_hull_meV_per_atom": 69, "magnetic_order": "none"}, "notes_on_the_results": {"notes": ["The basins leave out 12% of the cell, where the density is under 0.001 electrons per bohr³.", "The remaining notes are on the crystal's structure and ground state.", "The crystal's relaxation moved far from the starting structure."]}, "run_times": {"this_property": ["Our DFT code, r²SCAN+rVV10 single point with Bader charges (16 atoms, 80 k-points): 28 s on 16 vCPUs (AMD EPYC)."]}}